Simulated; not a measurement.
{"formula": "Nb2S9", "space_group": "P-1", "property": "Bader charges", "method": {"name": "r²SCAN+rVV10, with Bader's analysis of the density", "program": "our DFT code", "known_error": "In our tests on over 100 crystals, our DFT code's and VASP's mean charges of an element differed by 0.01 e in the median, and by about 0.3 e at most, in perchlorates, where our DFT code's match a calculation with all the electrons."}, "notes": ["Sites are numbered by element in the order of the structure's list, and are given only where an element's atoms differ by 0.05 e or more.", "A Bader charge is not an oxidation state: in a salt it's usually smaller, and in an alloy it also counts how the atoms share the space.", "Our own script averages the atoms' charges, and gives any maximum of the density on a bond between two like atoms of a non-metal or metalloid to those atoms.", "The remaining notes are on the crystal's structure and ground state.", "The gap in r²SCAN+rVV10 is typically 20 to 30% too narrow, by our tests."], "structure": {"cell": {"a": 7.793, "b": 8.143, "c": 7.886, "alpha": 98.66, "beta": 91.12, "gamma": 94.31}, "sites": [["Nb", "2i", 0.0921, 0.1371, 0.1006], ["Nb", "2i", 0.4133, 0.3958, 0.3591], ["S", "2i", 0.0087, 0.5847, 0.7934], ["S", "2i", 0.0323, 0.8592, 0.1928], ["S", "2i", 0.0916, 0.3104, 0.4102], ["S", "2i", 0.1781, 0.0031, 0.8114], ["S", "2i", 0.2301, 0.4304, 0.084], ["S", "2i", 0.3503, 0.6933, 0.4632], ["S", "2i", 0.3978, 0.0927, 0.2061], ["S", "2i", 0.4258, 0.3343, 0.6635], ["S", "2i", 0.4398, 0.7371, 0.8947]], "relaxed_in": "r²SCAN+rVV10", "starting_structure": "a guess, made by putting other elements into another crystal's structure, and relaxing or resizing it with learned potentials"}, "values": {"mean_charges_e": {"Nb": 1.7, "S": -0.38}, "charges_of_unlike_sites_e": {"S1": -0.09, "S2": -0.42, "S3": -0.44, "S4": -0.37, "S5": -0.42, "S6": -0.4, "S7": -0.47, "S8": -0.4, "S9": -0.38}, "mean_basin_volumes_Å3": {"Nb": 12.0, "S": 24.5}}, "ground_state": {"method": "r²SCAN+rVV10", "program": "our DFT code", "energy_above_hull_meV_per_atom": 26, "magnetic_order": "none"}, "run_times": {"this_property": ["Our DFT code, r²SCAN+rVV10 single point with Bader charges (22 atoms, 90 k-points): 23 s on 16 vCPUs (AMD EPYC)."]}}